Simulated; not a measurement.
{"material": "amorphous Si₆₉Al₂₅Sc₆ oxynitride with 37% N", "family": "silicate, aluminate and oxynitride glasses", "design": {"Al": 25, "Mg": 0, "Sr": 0, "La": 0, "Y": 0, "Sc": 6, "Ta": 0, "Ti": 0, "nitrogen": 37}, "nominal_atomic_percent": {"Si": 26.98, "Al": 9.78, "Sc": 2.35, "O": 38.36, "N": 22.53}, "method": "One small cell of this glass, which a learned potential quenched from the melt. r²SCAN in the DFT code relaxed the atoms without spin, in a cell whose volume the potential had set, and HSE06 was run on the result. A gap lies between a cell's highest filled and lowest empty levels at Γ, so tail and defect states count. The formation energy is from the elements' crystals and O₂ and N₂ molecules, with no correction. The quench is many orders of magnitude faster than any real melt's, and the glass has no hydrogen or pores, so a deposited film may be denser or lighter. This composition may crystallise, unmix or lose nitrogen when it is really melted.", "check_against_measurements": "None of these values has been checked against measurements.", "atoms_in_the_cell": {"Al": 8, "N": 18, "O": 32, "Sc": 2, "Si": 22}, "shows_crystalline_order": false, "formation_energy_ev_per_atom": -2.24, "r2scan_gap_ev": 3.618, "hse06_gap_ev": 4.552, "relaxation": {"converged": true, "steps": 7, "energy_change_ev": -0.122, "largest_force_left_ev_per_angstrom": 0.011}, "structure_from_the_learned_potential": {"cubic_cell_side_angstrom": 10.029, "positions_angstrom": {"Al": [[6.471, 9.761, 0.494], [6.402, 4.98, 0.141], [3.693, 8.574, 6.79], [5.839, 4.853, 2.98], [8.66, 6.165, 2.189], [3.147, 6.917, 3.673], [8.512, 9.288, 2.194], [4.824, 7.147, 9.533]], "N": [[0.112, 2.389, 4.544], [8.812, 6.198, 5.746], [9.601, 5.005, 3.338], [1.33, 7.014, 4.223], [7.811, 3.742, 5.031], [10.017, 0.381, 2.335], [4.21, 10.027, 5.689], [1.101, 4.75, 5.884], [8.934, 7.851, 8.101], [6.71, 1.15, 4.504], [1.977, 7.592, 6.661], [1.575, 10.006, 4.912], [3.384, 0.444, 0.73], [9.796, 2.442, 7.27], [4.404, 7.066, 5.235], [9.384, 6.378, 0.445], [1.405, 1.729, 9.695], [2.64, 9.978, 7.771]], "O": [[4.004, 5.418, 2.754], [6.261, 3.411, 9.579], [7.067, 0.521, 1.962], [6.962, 8.022, 5.975], [5.23, 8.479, 0.673], [0.631, 9.211, 0.131], [6.285, 2.33, 7.22], [5.752, 8.797, 3.738], [2.322, 2.286, 6.135], [3.086, 7.84, 9.805], [7.02, 5.358, 1.755], [3.451, 5.259, 7.115], [1.927, 5.176, 0.886], [9.572, 8.691, 5.673], [8.403, 7.734, 2.907], [6.164, 5.367, 6.614], [4.579, 5.468, 0.258], [6.75, 6.573, 9.418], [9.93, 3.945, 9.552], [4.497, 0.945, 3.048], [5.853, 3.146, 2.817], [7.903, 8.706, 0.476], [9.059, 1.412, 9.866], [6.542, 6.042, 4.206], [2.102, 1.81, 2.898], [1.274, 5.953, 8.522], [6.087, 0.736, 9.248], [3.256, 8.167, 2.462], [3.642, 3.148, 1.381], [8.316, 2.635, 2.622], [4.013, 2.18, 8.719], [4.739, 7.391, 7.758]], "Sc": [[7.786, 1.979, 6.12], [1.115, 8.192, 8.619]], "Si": [[0.203, 5.776, 4.727], [2.889, 1.064, 9.138], [3.432, 1.627, 2.016], [3.437, 4.745, 1.281], [1.104, 8.367, 5.277], [8.535, 7.722, 6.478], [0.319, 0.679, 0.625], [9.006, 3.484, 3.811], [6.898, 1.895, 2.977], [0.59, 5.336, 9.933], [5.99, 7.585, 4.733], [8.273, 7.365, 9.557], [2.687, 0.697, 6.116], [7.417, 5.254, 5.533], [0.0, 2.431, 8.943], [0.875, 1.053, 3.667], [3.58, 8.797, 1.035], [4.728, 6.123, 6.642], [5.676, 2.184, 8.69], [1.905, 5.828, 6.975], [5.257, 0.265, 4.359], [0.817, 2.991, 6.044]]}}, "structure_relaxed_by_dft": {"cubic_cell_side_angstrom": 10.029, "positions_angstrom": {"Al": [[6.489, 9.772, 0.488], [6.409, 4.96, 0.151], [3.692, 8.594, 6.822], [5.842, 4.829, 2.99], [8.674, 6.164, 2.202], [3.124, 6.925, 3.668], [8.525, 9.269, 2.193], [4.844, 7.146, 9.549]], "N": [[0.1, 2.367, 4.559], [8.809, 6.201, 5.714], [9.617, 4.983, 3.322], [1.301, 7.033, 4.21], [7.812, 3.734, 5.018], [10.016, 0.37, 2.333], [4.216, 0.013, 5.717], [1.093, 4.753, 5.885], [8.935, 7.836, 8.089], [6.706, 1.132, 4.507], [1.976, 7.601, 6.66], [1.589, 10.005, 4.907], [3.374, 0.442, 0.721], [9.777, 2.447, 7.276], [4.401, 7.06, 5.225], [9.384, 6.386, 0.456], [1.411, 1.759, 9.691], [2.619, 9.98, 7.784]], "O": [[3.994, 5.403, 2.755], [6.276, 3.394, 9.586], [7.071, 0.518, 1.963], [6.968, 8.018, 5.959], [5.235, 8.49, 0.676], [0.621, 9.248, 0.088], [6.3, 2.34, 7.219], [5.724, 8.797, 3.745], [2.314, 2.286, 6.157], [3.104, 7.831, 9.811], [7.019, 5.344, 1.766], [3.451, 5.258, 7.111], [1.927, 5.168, 0.883], [9.568, 8.704, 5.677], [8.407, 7.725, 2.921], [6.169, 5.367, 6.625], [4.583, 5.455, 0.26], [6.749, 6.564, 9.426], [9.913, 3.961, 9.559], [4.463, 0.934, 3.061], [5.846, 3.126, 2.824], [7.916, 8.703, 0.471], [9.066, 1.446, 9.878], [6.524, 6.026, 4.21], [2.081, 1.824, 2.885], [1.278, 5.96, 8.519], [6.071, 0.72, 9.231], [3.257, 8.167, 2.456], [3.644, 3.138, 1.385], [8.316, 2.634, 2.623], [4.018, 2.183, 8.696], [4.745, 7.39, 7.763]], "Sc": [[7.798, 1.991, 6.127], [1.175, 8.241, 8.616]], "Si": [[0.211, 5.764, 4.71], [2.883, 1.085, 9.139], [3.416, 1.615, 2.018], [3.432, 4.733, 1.276], [1.095, 8.382, 5.277], [8.541, 7.712, 6.468], [0.328, 0.708, 0.625], [9.019, 3.468, 3.808], [6.909, 1.885, 2.994], [0.588, 5.345, 9.921], [5.992, 7.582, 4.726], [8.291, 7.363, 9.55], [2.681, 0.704, 6.124], [7.426, 5.24, 5.529], [10.023, 2.445, 8.942], [0.869, 1.047, 3.66], [3.588, 8.803, 1.03], [4.727, 6.125, 6.638], [5.674, 2.183, 8.681], [1.905, 5.837, 6.969], [5.247, 0.27, 4.366], [0.806, 2.98, 6.058]]}}, "run_times": ["a learned potential's quench at 7 K/ps in LAMMPS, 4 melts to a run, 4 runs (396 to 399 atoms): 4,995 to 5,116 s each on 4 vCPUs (AMD EPYC).", "a learned potential's quench of 6 small cells in LAMMPS (79 atoms): 211 s on 4 vCPUs (AMD EPYC).", "r²SCAN relaxation, 6 runs (77 to 82 atoms): 16 to 72 s each on 16 vCPUs (AMD EPYC, Intel Xeon).", "r²SCAN single point, 6 runs (77 to 82 atoms): 6 to 13 s each on 16 vCPUs (AMD EPYC, Intel Xeon).", "HSE06 single point, 6 runs (77 to 82 atoms): 11 to 17 s each on 16 vCPUs (AMD EPYC, Intel Xeon)."]}